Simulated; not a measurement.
{"property": "how strain changes a point defect's energies", "host": "zinc-blende BN", "formula": "BN", "defect": "Be on a site of B paired with Be on a site of B", "symbol": "Be_B–Be_B", "method": "Plane-wave PAW DFT, in a supercell of 256 sites with one k-point away from Γ, Gaussian smearing of 0.01 eV and no symmetry, at 0 K and without vibrations, dispersion or spin–orbit coupling. Each charge starts from its own lowest site, structure and spin, which a search of many sites, rebonded shapes and random moves had found in r²SCAN and HSE06, without strain and with an older build. HSE06 relaxed the atoms to 0.005 eV/Å without strain, and to 0.01 at each strain of the series. DD-r²SCAN, r²SCAN and HSEsol each moved the atoms again, without strain. Each method has its own lattice and elastic constants, and its cutoff's middle is 510 eV in HSE06, 570 eV in DD-r²SCAN, 570 eV in r²SCAN and 570 eV in HSEsol. DD-r²SCAN is a dielectric-dependent global hybrid on r²SCAN, whose 22.4% of exact exchange is the inverse of r²SCAN's optical permittivity. G₀W₀ gives only the slope of the host's gap, on r²SCAN's orbitals and lattice and among 6×6×6 k-points. Each relaxed cell was searched for lower electronic states, with an open shell's net spin held. A strained one starts from the unstrained structure and magnetic order, so another form may come lower under strain. Dipoles come from the stress less the perfect supercell's, averaged over the defect's own symmetry. Charged formation energies have Kumagai and Oba's correction, with r²SCAN's static permittivity and its slope in the strain. Their dipoles take the band edge's own slope, in place of the program's estimated offset.", "known_error": "Against measurements, and as a share of their mean size, HSE06 missed the volumes of 12 dopants in Si, Ge, GaAs and diamond by 20% on average, the pressure shifts of 16 levels in Si, Ge, GaAs and InP by 19%, and the traceless dipoles of 6 defects in Si and diamond by 26%, with every clear sign right. Most of those levels' shifts are largely the band's own. No other host was checked, and so no oxide or nitride.", "definitions": "Strain and stress are positive in tension. The conventional cell's a lies along x and its b in the plane of x and y, and tensors are listed as xx, yy, zz, yz, xz and xy. The elastic dipole is minus the formation energy's slope in the strain, with the atoms' chemical potentials fixed. The relaxation volume is that energy's slope in the pressure, where 1 Å³ is 6.24 meV/GPa. It's the crystal's change of volume at a fixed number of sites. An atom's listed neighbours are only its nearest, and may leave out bonds that are over about a tenth longer. A charged defect's values depend on where its electrons go, and have the Fermi level tied to the valence band's top unless they name the conduction band. Where a strain splits either edge, dipoles and slopes take its mean, while the series takes the highest valence state and the lowest conduction one. Under biaxial strain the crystal is a film on the named plane with a free face, and under uniaxial stress a bar along the named direction with free sides, both by linear elasticity. Slopes are for the printed orientation under each equivalent plane or direction. The series takes at each sign the one that lowers the energy most, as if the defect could turn. Each charge is oriented and turned by itself, so the difference of two charges' printed slopes needn't be a level's.", "notes": ["At the charge 0: Another spin lay close in the search, so the spin is uncertain.", "At the charge -2: In the search this pair lay above its separated parts at every Fermi level, so it isn't bound, and would last only while they can't move.", "r²SCAN has no value for the charge 0, since its spin was shared out differently."], "host_crystal": {"space_group": "F-43m", "a_b_c_Å": {"HSE06": [3.596, 3.596, 3.596], "DD-r²SCAN": [3.592, 3.592, 3.592], "r²SCAN": [3.61, 3.61, 3.61], "HSEsol": [3.584, 3.584, 3.584]}, "volume_per_atom_Å3": {"HSE06": 5.81, "DD-r²SCAN": 5.79, "r²SCAN": 5.88, "HSEsol": 5.76}, "bulk_modulus_GPa": {"HSE06": 404, "DD-r²SCAN": 411, "r²SCAN": 390, "HSEsol": 413}, "elastic_constants_in_HSE06_GPa": {"C11": 841, "C12": 186, "C44": 482}, "band_gap_eV": {"HSE06": 5.8, "DD-r²SCAN": 6.7, "r²SCAN": 5.0, "HSEsol": 5.72}, "gap_under_pressure_meV_per_GPa": {"HSE06": 3.3, "DD-r²SCAN": 3.8, "r²SCAN": 3.3, "HSEsol": 3.3, "G₀W₀": 5.0}, "dipole_to_add_per_unit_charge_for_the_conduction_band_in_HSE06_eV": [1.3, 1.3, 1.3, 0.0, 0.0, 0.0]}, "states": [{"charge": 0, "net_spin_μB": 0, "structure_in_HSE06": {"point_group_within_0.04_Å": "m", "in_words": "One Be has 4 N at 1.61 to 1.75 Å, and lies on a site of B, which in the perfect crystal has 4 neighbours at a mean 1.56 Å. One Be has 4 N at 1.61 to 1.74 Å, and lies on a site of B, which in the perfect crystal has 4 neighbours at a mean 1.56 Å. The largest moments, in μB, are -0.26 on N.", "nearest_atoms_Å": ["Be 0.00 0.88 -0.88", "Be 0.00 -0.88 0.88", "N -0.88 0.09 1.82", "N -0.88 -1.82 -0.09", "N -0.88 1.88 0.03", "N -0.88 -0.03 -1.88", "N 1.14 0.05 -0.05", "N 1.05 -1.80 1.80", "N 1.05 1.87 -1.87"]}, "Bader_charges_and_volumes_in_HSE06": "Be +1.69 e and 1.3 Å³; Be +1.69 e and 1.4 Å³; the perfect host's B +2.24 e and 1.5 Å³; the perfect host's N -2.24 e and 10.1 Å³", "elastic_dipole_eV": {"HSE06": [18.5, 11.1, 11.1, 7.1, 1.6, -1.6], "DD-r²SCAN": [18.0, 12.0, 12.0, 6.7, 1.8, -1.8], "HSEsol": [18.8, 10.7, 10.7, 7.6, 1.6, -1.6]}, "relaxation_volume_Å3": {"HSE06": 5.4, "DD-r²SCAN": 5.5, "HSEsol": 5.2}, "slopes_of_the_formation_energy": {"meV_per_%_of_biaxial_strain": {"(0 0 1), (0 1 0)": {"HSE06": -246, "DD-r²SCAN": -249, "HSEsol": -247}, "(1 0 0)": {"HSE06": -140, "DD-r²SCAN": -163, "HSEsol": -128}}, "meV_per_%_of_strain_under_uniaxial_stress": {"[1 1 0], [1 0 -1]": {"HSE06": -108, "DD-r²SCAN": -108, "HSEsol": -109}, "[1 -1 0], [0 1 1], [1 0 1]": {"HSE06": -140, "DD-r²SCAN": -145, "HSEsol": -140}, "[0 1 -1]": {"HSE06": 0, "DD-r²SCAN": -16, "HSEsol": 10}}}}, {"charge": -1, "net_spin_μB": 1, "structure_in_HSE06": {"point_group_within_0.04_Å": "mm2", "in_words": "One Be has 4 N at 1.62 to 1.69 Å, and lies on a site of B, which in the perfect crystal has 4 neighbours at a mean 1.56 Å. A second has the same distances. The largest moments, in μB, are 0.41 on N, 0.10 on N and 0.10 on N.", "nearest_atoms_Å": ["Be 0.00 0.89 -0.89", "Be 0.00 -0.89 0.89", "N -0.89 1.85 0.06", "N -0.89 0.06 1.85", "N -0.89 -0.06 -1.85", "N -0.89 -1.85 -0.06", "N 1.03 -1.83 1.83", "N 1.03 1.83 -1.83", "N 1.13 0.00 0.00"]}, "Bader_charges_and_volumes_in_HSE06": "Be +1.69 e and 1.3 Å³; Be +1.69 e and 1.3 Å³", "elastic_dipole_eV": {"HSE06": [18.8, 11.2, 11.2, 5.6, 0.0, 0.0], "DD-r²SCAN": [19.3, 11.7, 11.7, 5.7, 0.0, 0.0], "r²SCAN": [17.8, 11.0, 11.0, 4.9, 0.0, 0.0], "HSEsol": [18.7, 11.1, 11.1, 5.7, 0.0, 0.0]}, "relaxation_volume_Å3": {"HSE06": 5.5, "DD-r²SCAN": 5.5, "r²SCAN": 5.4, "HSEsol": 5.3}, "relaxation_volume_with_the_Fermi_level_at_the_conduction_band_Å3": {"HSE06": 4.9, "DD-r²SCAN": 4.9, "r²SCAN": 4.9, "HSEsol": 4.8}, "slopes_of_the_formation_energy": {"meV_per_%_of_biaxial_strain": {"(0 0 1), (0 1 0)": {"HSE06": -251, "DD-r²SCAN": -259, "r²SCAN": -241, "HSEsol": -248}, "(1 0 0)": {"HSE06": -142, "DD-r²SCAN": -150, "r²SCAN": -144, "HSEsol": -138}}, "meV_per_%_of_strain_under_uniaxial_stress": {"[1 1 0], [1 -1 0], [1 0 -1], [0 1 1], [1 0 1]": {"HSE06": -127, "DD-r²SCAN": -131, "r²SCAN": -121, "HSEsol": -126}, "[0 1 -1]": {"HSE06": -16, "DD-r²SCAN": -19, "r²SCAN": -24, "HSEsol": -13}}}}, {"charge": -2, "net_spin_μB": 0, "structure_in_HSE06": {"point_group_within_0.04_Å": "mm2", "in_words": "One Be has 4 N at 1.61 to 1.66 Å, and lies on a site of B, which in the perfect crystal has 4 neighbours at a mean 1.56 Å. A second has the same distances.", "nearest_atoms_Å": ["Be -0.89 0.00 -0.89", "Be 0.89 0.00 0.89", "N 0.00 -1.00 0.00", "N 1.86 -0.94 1.86", "N 0.05 0.96 -1.85", "N -1.85 0.96 0.05", "N 1.85 0.96 -0.06", "N -0.06 0.96 1.85", "N -1.86 -0.94 -1.86"]}, "Bader_charges_and_volumes_in_HSE06": "Be +1.69 e and 1.3 Å³; Be +1.69 e and 1.3 Å³", "elastic_dipole_eV": {"HSE06": [14.1, 15.7, 14.1, 0.0, -0.7, 0.0], "DD-r²SCAN": [14.4, 16.1, 14.4, 0.0, -0.7, 0.0], "r²SCAN": [13.7, 15.3, 13.7, 0.0, -0.7, 0.0], "HSEsol": [14.0, 15.6, 14.0, 0.0, -0.7, 0.0]}, "relaxation_volume_Å3": {"HSE06": 5.8, "DD-r²SCAN": 5.8, "r²SCAN": 5.8, "HSEsol": 5.6}, "relaxation_volume_with_the_Fermi_level_at_the_conduction_band_Å3": {"HSE06": 4.7, "DD-r²SCAN": 4.6, "r²SCAN": 4.8, "HSEsol": 4.6}, "slopes_of_the_formation_energy": {"meV_per_%_of_biaxial_strain": {"(0 0 1), (1 0 0)": {"HSE06": -236, "DD-r²SCAN": -243, "r²SCAN": -232, "HSEsol": -232}, "(0 1 0)": {"HSE06": -212, "DD-r²SCAN": -219, "r²SCAN": -209, "HSEsol": -209}}, "meV_per_%_of_strain_under_uniaxial_stress": {"[1 1 0], [1 -1 0], [0 1 1], [0 1 -1]": {"HSE06": -119, "DD-r²SCAN": -123, "r²SCAN": -117, "HSEsol": -118}, "[1 0 -1]": {"HSE06": -114, "DD-r²SCAN": -118, "r²SCAN": -112, "HSEsol": -113}, "[1 0 1]": {"HSE06": -100, "DD-r²SCAN": -103, "r²SCAN": -98, "HSEsol": -99}}}}], "levels": [{"transition": "(0/-1)", "above_the_valence_band_eV": {"HSE06": 0.17, "DD-r²SCAN": 0.4, "HSEsol": 0.18}, "growth_of_its_distance_from_the_valence_band_meV_per_GPa": {"HSE06": 1, "DD-r²SCAN": 0, "HSEsol": 1}, "growth_of_its_distance_from_the_conduction_band_meV_per_GPa": {"HSE06": 3, "DD-r²SCAN": 3, "HSEsol": 3}}, {"transition": "(-1/-2)", "above_the_valence_band_eV": {"HSE06": 1.34, "DD-r²SCAN": 1.67, "r²SCAN": 0.98, "HSEsol": 1.33}, "growth_of_its_distance_from_the_valence_band_meV_per_GPa": {"HSE06": 2, "DD-r²SCAN": 2, "r²SCAN": 3, "HSEsol": 2}, "growth_of_its_distance_from_the_conduction_band_meV_per_GPa": {"HSE06": 1, "DD-r²SCAN": 2, "r²SCAN": 1, "HSEsol": 1}}], "agreement_of_the_methods": "Each of the defect's volumes and slopes has 3 to 4 methods. Of the 19 that aren't close to zero, they differ on the sign of 1 (the uniaxial slope for the charge 0 on [0 1 -1]), and their range is a median 5% of the largest size.", "series_in_HSE06": {"hydrostatic_pressure": {"volume_change_%": [-1.5, 0.0, 1.5], "pressure_GPa": [6.24, 0.0, -5.89], "band_gap_eV": [5.824, 5.805, 5.784], "charge_0": {"change_in_formation_energy_meV": [202, 0, -204], "mean_distance_from_Be_to_its_4_nearest_N_Å": [1.643, 1.654, 1.664]}, "charge_-1": {"change_in_formation_energy_meV": [207, 0, -208], "mean_distance_from_Be_to_its_4_nearest_N_Å": [1.641, 1.651, 1.661]}, "charge_-2": {"change_in_formation_energy_meV": [221, 0, -223], "mean_distance_from_Be_to_its_4_nearest_N_Å": [1.634, 1.644, 1.654]}, "(0/-1)_above_the_valence_band_eV": [0.179, 0.174, 0.169], "(-1/-2)_above_the_valence_band_eV": [1.356, 1.342, 1.327]}, "biaxial_strain_on_(0 0 1)_unless_another_is_named": {"strain_%": [-2.0, -1.0, 0.0, 1.0, 2.0], "stress_GPa": [-20.32, -9.8, 0.0, 9.12, 17.6], "volume_change_per_unit_strain": 1.56, "band_gap_eV": [5.566, 5.687, 5.805, 5.522, 5.257], "rise_of_the_valence_top_beyond_its_mean_slope_meV": [110, 52, 0, 95, 186], "what_spin–orbit_coupling_would_add_to_that_rise_meV": [-1, -1, 0, -8, -7], "charge_0": {"plane": ["(1 0 0)", "(1 0 0)", null, "(0 0 1)", "(0 0 1)"], "change_in_formation_energy_meV": [158, 102, 0, -272, -587], "mean_distance_from_Be_to_its_4_nearest_N_Å": [1.634, 1.644, 1.654, 1.664, 1.675]}, "charge_-1": {"plane": ["(1 0 0)", "(1 0 0)", null, "(0 0 1)", "(0 0 1)"], "change_in_formation_energy_meV": [143, 83, 0, -355, -716], "mean_distance_from_Be_to_its_4_nearest_N_Å": [1.631, 1.641, 1.651, 1.662, 1.673]}, "charge_-2": {"plane": ["(0 1 0)", "(0 1 0)", null, "(0 0 1)", "(0 0 1)"], "change_in_formation_energy_meV": [194, 107, 0, -433, -865], "mean_distance_from_Be_to_its_4_nearest_N_Å": [1.625, 1.634, 1.644, 1.655, 1.666]}, "(0/-1)_above_the_valence_band_eV": [0.159, 0.155, 0.174, 0.092, 0.044], "(-1/-2)_above_the_valence_band_eV": [1.393, 1.366, 1.342, 1.263, 1.193]}, "uniaxial_stress_along_[1 1 0]_unless_another_is_named": {"strain_%": [-1.0, 0.0, 1.0], "stress_GPa": [-9.84, 0.0, 9.25], "volume_change_per_unit_strain": 0.79, "band_gap_eV": [5.718, 5.805, 5.655], "rise_of_the_valence_top_beyond_its_mean_slope_meV": [53, 0, 47], "what_spin–orbit_coupling_would_add_to_that_rise_meV": [-7, 0, -7], "charge_0": {"direction": ["[0 1 -1]", null, "[1 -1 0]"], "change_in_formation_energy_meV": [-29, 0, -142], "mean_distance_from_Be_to_its_4_nearest_N_Å": [1.649, 1.654, 1.659]}, "charge_-1": {"direction": ["[0 1 -1]", null, "[0 1 1]"], "change_in_formation_energy_meV": [-44, 0, -176], "mean_distance_from_Be_to_its_4_nearest_N_Å": [1.646, 1.651, 1.656]}, "charge_-2": {"direction": ["[1 0 1]", null, "[1 1 0]"], "change_in_formation_energy_meV": [-8, 0, -217], "mean_distance_from_Be_to_its_4_nearest_N_Å": [1.64, 1.644, 1.649]}, "(0/-1)_above_the_valence_band_eV": [0.159, 0.174, 0.14], "(-1/-2)_above_the_valence_band_eV": [1.378, 1.342, 1.301]}}, "run_times": ["HSE06 relaxation and search for lower states of the perfect supercell, in the DFT code (256 atoms): 29 s on one H200.", "HSE06 relaxation and search for lower states, in the DFT code, 3 runs (256 atoms): 32 to 82 s each on one H100.", "HSE06 relaxations and searches for lower states under strain of the perfect supercell, in the DFT code, 3 runs (256 atoms): 44 to 54 s each on one H100.", "HSE06 relaxations and searches for lower states under strain of the perfect supercell, in the DFT code, 6 runs (256 atoms): 42 to 103 s each on one H200.", "HSE06 relaxations and searches for lower states under strain, in the DFT code, 3 runs (256 atoms): 184 to 324 s each on one H100.", "DD-r²SCAN relaxation and search for lower states of the perfect supercell, in the DFT code (256 atoms): 29 s on one H200.", "DD-r²SCAN relaxation and search for lower states, in the DFT code, 3 runs (256 atoms): 34 to 54 s each on one H100.", "r²SCAN relaxation and search for lower states of the perfect supercell, in the DFT code (256 atoms): 100 s on 8 vCPUs (AMD EPYC).", "r²SCAN relaxation and search for lower states, in the DFT code, 3 runs (256 atoms): 132 to 512 s each on 8 vCPUs (AMD EPYC 9755).", "HSEsol relaxation and search for lower states of the perfect supercell, in the DFT code (256 atoms): 33 s on one H100.", "HSEsol relaxation and search for lower states, in the DFT code, 3 runs (256 atoms): 40 to 71 s each on one H100."]}